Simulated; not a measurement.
{"material": "I-42d AgGaS₂(101) on Pnma LaYO₃(100)", "family": "junctions of semiconductors and insulators", "design": {"substrate": "LaYO3", "film": "AgGaS2", "fit": 1}, "method": "One abrupt interface between two stoichiometric slabs in vacuum, at 0 K, with the film strained to the substrate. Indices are on the axes of each space group's standard setting. Each crystal was relaxed beforehand in r²SCAN+rVV10 in VASP. The learned potential PET-MAD ranked its faces and endings, and with D3 chose the arrangement, and but for magnetic metals and some other magnets set the film's thinning and inner displacements and each slab's far face, which DFT holds as they are. r²SCAN+rVV10 in our DFT code (PAW, 480 eV, dipole correction) relaxed up to 6 Å on each side of the interface, and the same atoms of each slab alone, for up to three pairs of endings. The values are those of the pair with the highest work of separation less the cost of its two cuts, which is the potential's less what the bare slabs gain in DFT. Band edges are those of the unstrained bulk crystals in HSE06, plus any spin–orbit shift from r²SCAN in VASP, lined up by the atoms' potentials in each slab's middle, and followed to the interface along any field there.", "check_against_measurements": {"summary": "The valence offsets were compared with published measurements on 103 pairs, whatever face was measured, and the conduction offsets on 40, many of them derived from measured gaps. They were 0.91 and 0.93 eV off (root mean square). Half of the valence offsets were within 0.38 eV, but 19 missed by over 1 eV, and the worst by 3.9 eV. Sorted afterwards, those with a face that is said to be made neutral by a partly filled plane, or with a warning of a field, did no better than predicting no change, and those with a gap of over 6 eV were about 1.2 eV off. The work and the dipole are unchecked. About a fifth of the library was added after this comparison: most of its magnets, ordered alloys and semimetals, every crystal of over 24 atoms, and those with Pr, Nd or a noble gas.", "properties": {"valence offset": {"bar": "missed, with a mean error in a change of 0.92 eV, against a bar of 0.35 and 1.76 for predicting no change", "least_change_taken_as_resolved": "0.95 eV"}, "conduction offset": {"bar": "missed, with a mean error in a change of 0.70 eV, against a bar of 0.35 and 1.42 for predicting no change", "least_change_taken_as_resolved": "0.95 eV"}}}, "known_limit": "Our DFT code often warns that a k-mesh, which is shifted off Γ, lacks the crystal's symmetry. For 107 bulk crystals with that warning, the HSE06 gaps were within 0.1 eV of VASP's. Its effect on the slabs is untested.", "warnings": ["Nothing tests how far the two crystals would react in time, or whether this interface could be grown. Other faces, endings or oxygen contents can give very different values."], "substrate": {"formula": "LaYO3", "space_group": "Pnma", "lattice_lengths_A": [6.075, 8.487, 5.868], "face": "(100)", "cells_in_the_ending": 1, "outer_planes_before_relaxing": "O₂, LaO at 0.8 Å, Y₂ at 1.2 Å, LaO at 1.5 Å", "on_the_relaxed_bare_face": "each element's outermost atom lies at a depth of 0.0 Å for O, 0.6 Å for La and 0.8 Å for Y", "hse06_gap_eV": 6.36, "r2scan_rvv10_gap_without_spin_orbit_coupling_eV": 4.99, "spin_orbit_coupling_included": true, "bare_ionisation_energy_eV": 6.52, "bare_electron_affinity_eV": 0.17}, "film": {"formula": "AgGaS2", "space_group": "I-42d", "lattice_lengths_A": [5.735, 5.735, 10.313], "face": "(101)", "cells_in_the_ending": 1, "outer_planes_before_relaxing": "S, Ga at 0.4 Å, S at 1.1 Å, Ga at 1.7 Å", "on_the_relaxed_bare_face": "each element's outermost atom lies at a depth of 0.0 Å for S, 1.0 Å for Ga and 2.9 Å for Ag", "note": "The lattice lengths are the unstrained crystal's, and the bare levels the strained film's.", "hse06_gap_eV": 2.27, "r2scan_rvv10_gap_without_spin_orbit_coupling_eV": 1.56, "spin_orbit_coupling_included": true, "bare_ionisation_energy_eV": 6.55, "bare_electron_affinity_eV": 4.28}, "fit": "3 cells of AgGaS₂(101) on 2 of LaYO₃(100), with [13-1] along [01-1], in 99.6 Å² and 240 atoms; the film is strained by −0.5% and −1.3% in the plane and +1.1% along its normal", "values": {"valence_offset_eV": 1.8, "conduction_offset_eV": -2.29, "work_of_separation_J_per_m2": 1.26, "shortest_distance_across_A": 1.84, "interface_dipole_eV": 1.83, "alignment": "straddling (type I), with the lower conduction edge in AgGaS₂ and the higher valence edge in AgGaS₂"}, "standard_errors": {}, "definitions": {"valence_offset_eV": "The film's valence edge less the substrate's.", "conduction_offset_eV": "The film's conduction edge less the substrate's.", "work_of_separation_J_per_m2": "The energy to part the interface into two relaxed slabs, with the film still strained.", "shortest_distance_across_A": "The shortest distance between an atom of the substrate and one of the film.", "interface_dipole_eV": "How far joining raises the film's levels against the substrate's, from where a common vacuum level puts them."}, "search": ["the learned potential PET-MAD, with D3's dispersion, relaxed 32 placings of 2 pairs of endings, and has a work of separation of 1.29 J/m² for this one", "LaYO₃ ends, before relaxing and in one cell of its face, in O₂, LaO at 0.8 Å, Y₂ at 1.2 Å, LaO at 1.5 Å", "AgGaS₂ ends, before relaxing and in one cell of its face, in S, Ga at 0.4 Å, S at 1.1 Å, Ga at 1.7 Å"], "other_endings": ["in the same DFT with AgGaS₂ ending in Ag, S at 0.6 Å, Ag at 1.3 Å, S at 2.1 Å, which ranks 0.34 J/m² behind: valence offset +1.00 eV, conduction offset −3.09 eV, dipole +0.67 eV and work of separation 0.91 J/m², with a bare ionisation energy of 6.20 eV for AgGaS₂ and Ag–O nearest across (its joined cell's furthest atom, of Ag, moved 1.47 Å; less sure, for a rearranged joined cell)"], "bonding": "shortest distance across 1.84 Å (Ga–O, the film's atom first); contacts within 1.17 times their covalent radii and 0.7 Å of both atoms' shortest: Ga–O 3.0 per nm² at 1.84–1.86 Å, S–Y 5.0 per nm² at 2.89–3.35 Å, S–La 3.0 per nm² at 3.01–3.13 Å", "structure": {"cell_A": [[5.868, 8.487, 0.0], [-5.868, 8.487, 0.0], [0.0, 0.0, 56.0]], "symbols": "O O O La Y Y La O O O O O O La Y Y La O O O O O O La Y Y La O O O O O O La Y Y La O O O O O O La Y Y La O O O O O O La Y Y La O O O O O O La Y Y La O O O O O O La Y Y La O O O O O O La Y Y La O O O O O O La Y Y La O O O O O O La Y Y La O O O O O O La Y Y La O O O Ag S Ag S Ga S Ga S Ag S Ag S Ga S Ga S Ag S Ag S Ga S Ga S Ag S Ag S Ga S Ga S Ag S Ag S Ga S Ga S Ag S Ag S Ga S Ga S Ag S Ag S Ga S Ga S Ag S Ag S Ga S Ga S Ag S Ag S Ga S Ga S Ag S Ag S Ga S Ga S Ag S Ag S Ga S Ga S Ag S Ag S Ga S Ga S Ag S Ag S Ga S Ga S Ag S Ag S Ga S Ga S Ag S Ag S Ga S Ga S", "substrate_atoms": 120, "positions_from_the_learned_potential_A": [[-0.75, 12.59, 6.82], [-0.75, 8.62, 6.82], [-3.59, 10.61, 7.29], [-0.05, 6.36, 7.47], [-2.77, 8.58, 7.68], [-2.77, 12.63, 7.68], [0.06, 10.61, 7.77], [3.57, 6.36, 7.89], [1.27, 4.88, 8.84], [1.27, 7.86, 8.84], [-1.86, 12.18, 9.55], [-1.86, 9.03, 9.55], [0.77, 2.12, 10.23], [2.8, 6.37, 10.32], [-5.84, 8.5, 10.63], [0.03, 4.23, 10.64], [-2.85, 10.61, 11.0], [-0.72, 14.85, 10.94], [1.81, 4.83, 11.84], [1.81, 7.9, 11.84], [-1.13, 12.14, 12.52], [-1.13, 9.07, 12.52], [-3.7, 10.61, 13.33], [0.09, 6.37, 13.4], [-2.93, 8.49, 13.7], [2.93, 4.24, 13.7], [-0.09, 10.61, 14.0], [3.7, 6.37, 14.06], [1.13, 4.83, 14.88], [1.13, 7.9, 14.88], [-1.81, 12.14, 15.56], [-1.81, 9.07, 15.56], [0.76, 2.12, 16.37], [2.84, 6.37, 16.43], [0.0, 0.0, 16.73], [0.0, 4.24, 16.73], [-2.84, 10.61, 17.04], [-0.76, 14.85, 17.1], [1.81, 4.83, 17.91], [1.81, 7.9, 17.91], [-1.13, 12.14, 18.59], [-1.13, 9.07, 18.59], [-3.66, 10.6, 19.47], [0.13, 6.37, 19.57], [-2.92, 8.46, 19.73], [-2.95, 12.7, 19.73], [-0.14, 10.67, 20.12], [3.55, 6.35, 20.05], [1.21, 4.83, 21.07], [1.28, 7.88, 21.15], [-1.84, 12.21, 21.65], [-1.7, 8.99, 21.62], [0.7, 2.06, 22.47], [2.9, 6.25, 22.38], [0.02, 16.87, 22.8], [0.06, 4.24, 22.92], [-2.93, 10.54, 22.88], [-0.69, 14.86, 22.32], [2.17, 4.24, 23.82], [2.07, 8.94, 24.06], [-0.75, 4.11, 6.82], [5.12, 8.62, 6.82], [2.28, 10.61, 7.29], [-0.05, 14.85, 7.47], [3.1, 8.58, 7.68], [-2.77, 4.14, 7.68], [0.06, 2.12, 7.77], [-2.29, 6.36, 7.89], [1.27, 13.36, 8.84], [-4.6, 7.86, 8.84], [-1.86, 3.69, 9.55], [4.01, 9.03, 9.55], [0.77, 10.61, 10.23], [-3.07, 6.37, 10.32], [0.03, 8.5, 10.63], [0.03, 12.72, 10.64], [3.02, 10.61, 11.0], [-0.72, 6.37, 10.94], [1.81, 13.32, 11.84], [-4.06, 7.9, 11.84], [-1.13, 3.66, 12.52], [4.74, 9.07, 12.52], [2.17, 10.61, 13.33], [0.09, 14.85, 13.4], [2.93, 8.49, 13.7], [-2.93, 4.24, 13.7], [-0.09, 2.12, 14.0], [-2.17, 6.37, 14.06], [1.13, 13.32, 14.88], [-4.74, 7.9, 14.88], [-1.81, 3.66, 15.56], [4.06, 9.07, 15.56], [0.76, 10.61, 16.37], [-3.03, 6.37, 16.43], [0.0, 8.49, 16.73], [0.0, 12.73, 16.73], [3.03, 10.61, 17.04], [-0.76, 6.37, 17.1], [1.81, 13.32, 17.91], [-4.06, 7.9, 17.91], [-1.13, 3.66, 18.59], [4.74, 9.07, 18.59], [2.22, 10.61, 19.6], [0.01, 14.83, 19.66], [2.95, 8.49, 19.75], [-2.92, 4.27, 19.68], [-0.11, 2.09, 20.11], [-2.16, 6.36, 20.03], [1.04, 13.09, 20.84], [-4.75, 8.03, 20.93], [-1.59, 3.76, 21.51], [4.16, 9.12, 21.57], [0.43, 10.67, 22.44], [-2.82, 6.24, 22.39], [0.1, 8.46, 22.94], [0.05, 12.86, 22.89], [2.76, 10.82, 22.59], [-0.58, 6.34, 22.91], [2.1, 12.99, 23.41], [-3.89, 7.81, 23.7], [4.38, 10.55, 48.71], [-0.07, 15.18, 49.18], [1.25, 7.79, 47.97], [3.49, 8.82, 47.37], [-0.53, 15.93, 47.12], [1.24, 11.54, 46.38], [3.07, 10.35, 45.71], [-1.08, 14.6, 45.31], [0.81, 7.47, 44.46], [2.63, 9.14, 43.84], [4.45, 7.49, 43.22], [0.48, 11.77, 42.37], [2.2, 10.34, 41.94], [4.01, 5.9, 41.3], [-0.05, 1.86, 40.66], [1.68, 8.93, 40.24], [3.58, 7.49, 39.38], [5.4, 9.14, 38.77], [1.36, 10.32, 38.15], [3.25, 6.11, 37.3], [-0.89, 1.86, 36.87], [0.92, 8.73, 36.23], [2.72, 7.51, 35.59], [4.45, 8.93, 35.17], [0.48, 10.32, 34.32], [2.3, 11.97, 33.7], [4.13, 10.32, 33.08], [0.16, 8.94, 32.23], [1.88, 7.51, 31.81], [3.69, 8.73, 31.17], [-0.37, 16.0, 30.52], [1.35, 11.76, 30.09], [3.3, 10.37, 29.26], [-0.69, 14.72, 28.67], [0.78, 7.31, 27.97], [2.86, 8.73, 27.41], [4.68, 7.48, 26.86], [0.67, 11.52, 25.92], [2.33, 9.92, 25.6], [-1.61, 14.5, 25.18], [-1.48, 13.37, 48.71], [-0.07, 9.52, 49.18], [1.25, 2.13, 47.97], [-2.38, 11.65, 47.37], [-0.53, 10.27, 47.12], [1.24, 5.89, 46.38], [3.07, 4.69, 45.71], [-1.08, 8.94, 45.31], [0.81, 1.81, 44.46], [-3.24, 11.97, 43.84], [-1.42, 10.32, 43.22], [0.48, 6.11, 42.37], [2.2, 4.68, 41.94], [-1.86, 8.73, 41.3], [-0.05, 13.17, 40.66], [1.68, 3.27, 40.24], [-2.29, 10.32, 39.38], [-0.47, 11.97, 38.77], [1.36, 4.66, 38.15], [-2.61, 8.94, 37.3], [-0.89, 13.17, 36.87], [0.92, 3.08, 36.23], [-3.14, 10.34, 35.59], [-1.42, 11.76, 35.17], [0.48, 4.66, 34.32], [2.3, 6.32, 33.7], [-1.74, 13.15, 33.08], [0.16, 3.28, 32.23], [-3.99, 10.34, 31.81], [-2.18, 11.56, 31.17], [-0.37, 10.34, 30.52], [1.35, 6.09, 30.1], [-2.61, 13.16, 29.24], [-0.83, 9.15, 28.65], [0.93, 1.83, 28.08], [-2.98, 11.73, 27.19], [-1.11, 10.48, 26.84], [0.48, 5.9, 25.94], [2.4, 4.76, 25.59], [-1.64, 9.04, 25.18], [-1.48, 7.72, 48.71], [-0.07, 3.86, 49.18], [1.25, 13.45, 47.97], [-2.38, 5.99, 47.37], [-0.53, 4.62, 47.12], [-4.63, 8.72, 46.38], [-2.8, 7.52, 45.71], [-1.08, 3.29, 45.31], [0.81, 13.13, 44.46], [-3.24, 6.32, 43.84], [-1.42, 4.66, 43.22], [-5.38, 8.94, 42.37], [-3.66, 7.51, 41.94], [-1.86, 3.08, 41.3], [-0.05, 7.51, 40.66], [-4.19, 6.1, 40.24], [-2.29, 4.66, 39.38], [-0.47, 6.32, 38.77], [-4.51, 7.49, 38.15], [3.25, 11.77, 37.3], [-0.89, 7.51, 36.87], [0.92, 14.39, 36.23], [-3.14, 4.68, 35.59], [-1.42, 6.1, 35.17], [0.48, 15.98, 34.32], [-3.57, 9.14, 33.7], [-1.74, 7.49, 33.08], [0.16, 14.59, 32.23], [1.88, 13.17, 31.81], [-2.18, 5.9, 31.17], [-0.37, 4.68, 30.52], [-4.48, 8.89, 30.09], [-2.64, 7.33, 29.09], [-0.84, 3.56, 28.59], [1.07, 13.01, 27.92], [-3.03, 6.08, 26.91], [-1.28, 4.62, 26.59], [-5.45, 8.87, 26.07], [-3.54, 7.79, 25.51], [-1.61, 2.88, 25.14]], "relaxed_positions_A": [[-0.75, 12.59, 6.82], [-0.75, 8.62, 6.82], [-3.59, 10.61, 7.29], [-0.05, 6.36, 7.47], [-2.77, 8.58, 7.68], [-2.77, 12.63, 7.68], [0.06, 10.61, 7.77], [3.57, 6.36, 7.89], [1.27, 4.88, 8.84], [1.27, 7.86, 8.84], [-1.86, 12.18, 9.55], [-1.86, 9.03, 9.55], [0.77, 2.12, 10.23], [2.8, 6.37, 10.32], [-5.84, 8.5, 10.63], [0.03, 4.23, 10.64], [-2.85, 10.61, 11.0], [-0.72, 14.85, 10.94], [1.81, 4.83, 11.84], [1.81, 7.9, 11.84], [-1.13, 12.14, 12.52], [-1.13, 9.07, 12.52], [-3.7, 10.61, 13.33], [0.09, 6.37, 13.4], [-2.93, 8.49, 13.7], [2.93, 4.24, 13.7], [-0.09, 10.61, 14.0], [3.7, 6.37, 14.06], [1.13, 4.83, 14.88], [1.13, 7.9, 14.88], [-1.81, 12.14, 15.56], [-1.81, 9.07, 15.56], [0.76, 2.12, 16.37], [2.84, 6.37, 16.43], [0.0, 0.0, 16.73], [0.0, 4.24, 16.73], [-2.84, 10.61, 17.04], [-0.76, 14.85, 17.1], [1.81, 4.83, 17.91], [1.81, 7.9, 17.91], [-1.13, 12.14, 18.59], [-1.13, 9.07, 18.59], [-3.65, 10.6, 19.48], [0.12, 6.36, 19.57], [-2.92, 8.47, 19.73], [-2.95, 12.7, 19.73], [-0.13, 10.67, 20.12], [3.54, 6.35, 20.04], [1.2, 4.8, 21.06], [1.28, 7.9, 21.15], [-1.84, 12.23, 21.65], [-1.7, 8.97, 21.63], [0.7, 2.06, 22.48], [2.91, 6.26, 22.36], [0.02, 16.88, 22.8], [0.07, 4.24, 22.93], [-2.92, 10.55, 22.87], [-0.68, 14.86, 22.3], [2.16, 4.24, 23.83], [2.05, 8.94, 24.08], [-0.75, 4.11, 6.82], [5.12, 8.62, 6.82], [2.28, 10.61, 7.29], [-0.05, 14.85, 7.47], [3.1, 8.58, 7.68], [-2.77, 4.14, 7.68], [0.06, 2.12, 7.77], [-2.29, 6.36, 7.89], [1.27, 13.36, 8.84], [-4.6, 7.86, 8.84], [-1.86, 3.69, 9.55], [4.01, 9.03, 9.55], [0.77, 10.61, 10.23], [-3.07, 6.37, 10.32], [0.03, 8.5, 10.63], [0.03, 12.72, 10.64], [3.02, 10.61, 11.0], [-0.72, 6.37, 10.94], [1.81, 13.32, 11.84], [-4.06, 7.9, 11.84], [-1.13, 3.66, 12.52], [4.74, 9.07, 12.52], [2.17, 10.61, 13.33], [0.09, 14.85, 13.4], [2.93, 8.49, 13.7], [-2.93, 4.24, 13.7], [-0.09, 2.12, 14.0], [-2.17, 6.37, 14.06], [1.13, 13.32, 14.88], [-4.74, 7.9, 14.88], [-1.81, 3.66, 15.56], [4.06, 9.07, 15.56], [0.76, 10.61, 16.37], [-3.03, 6.37, 16.43], [0.0, 8.49, 16.73], [0.0, 12.73, 16.73], [3.03, 10.61, 17.04], [-0.76, 6.37, 17.1], [1.81, 13.32, 17.91], [-4.06, 7.9, 17.91], [-1.13, 3.66, 18.59], [4.74, 9.07, 18.59], [2.22, 10.61, 19.6], [0.02, 14.84, 19.65], [2.95, 8.49, 19.75], [-2.92, 4.27, 19.68], [-0.1, 2.1, 20.12], [-2.16, 6.36, 20.01], [1.05, 13.1, 20.84], [-4.74, 8.04, 20.93], [-1.59, 3.77, 21.51], [4.16, 9.1, 21.57], [0.41, 10.67, 22.46], [-2.81, 6.24, 22.38], [0.09, 8.46, 22.95], [0.05, 12.87, 22.9], [2.75, 10.81, 22.6], [-0.56, 6.34, 22.88], [2.1, 12.98, 23.4], [-3.9, 7.79, 23.71], [4.38, 10.54, 48.72], [-0.07, 15.18, 49.19], [1.25, 7.79, 47.98], [3.49, 8.82, 47.38], [-0.53, 15.93, 47.13], [1.24, 11.54, 46.39], [3.07, 10.35, 45.72], [-1.08, 14.6, 45.32], [0.81, 7.47, 44.47], [2.62, 9.14, 43.84], [4.45, 7.49, 43.23], [0.48, 11.76, 42.38], [2.2, 10.34, 41.95], [4.01, 5.9, 41.31], [-0.05, 1.85, 40.67], [1.67, 8.93, 40.25], [3.58, 7.49, 39.39], [5.4, 9.14, 38.78], [1.35, 10.32, 38.16], [3.25, 6.11, 37.31], [-0.9, 1.85, 36.88], [0.91, 8.73, 36.24], [2.72, 7.51, 35.6], [4.45, 8.93, 35.18], [0.48, 10.32, 34.33], [2.3, 11.97, 33.71], [4.12, 10.32, 33.09], [0.16, 8.93, 32.24], [1.88, 7.51, 31.81], [3.69, 8.73, 31.17], [-0.37, 16.0, 30.53], [1.34, 11.76, 30.1], [3.3, 10.37, 29.26], [-0.69, 14.73, 28.68], [0.77, 7.31, 27.98], [2.85, 8.72, 27.41], [4.68, 7.48, 26.86], [0.66, 11.52, 25.91], [2.32, 9.92, 25.61], [-1.61, 14.51, 25.18], [-1.49, 13.37, 48.72], [-0.07, 9.52, 49.19], [1.25, 2.13, 47.98], [-2.38, 11.65, 47.38], [-0.53, 10.27, 47.13], [1.24, 5.88, 46.39], [3.07, 4.69, 45.72], [-1.08, 8.94, 45.32], [0.81, 1.81, 44.47], [-3.24, 11.97, 43.84], [-1.42, 10.32, 43.23], [0.48, 6.11, 42.38], [2.2, 4.68, 41.95], [-1.86, 8.73, 41.31], [-0.05, 13.17, 40.67], [1.67, 3.27, 40.25], [-2.29, 10.32, 39.39], [-0.47, 11.97, 38.78], [1.35, 4.66, 38.16], [-2.62, 8.93, 37.31], [-0.9, 13.17, 36.88], [0.91, 3.07, 36.24], [-3.15, 10.34, 35.6], [-1.42, 11.76, 35.18], [0.48, 4.66, 34.33], [2.3, 6.31, 33.71], [-1.74, 13.15, 33.09], [0.16, 3.28, 32.24], [-3.99, 10.34, 31.81], [-2.18, 11.56, 31.17], [-0.37, 10.34, 30.53], [1.35, 6.09, 30.11], [-2.6, 13.16, 29.24], [-0.84, 9.16, 28.65], [0.93, 1.83, 28.11], [-2.99, 11.72, 27.2], [-1.11, 10.48, 26.83], [0.47, 5.91, 25.94], [2.4, 4.76, 25.59], [-1.65, 9.02, 25.18], [-1.49, 7.71, 48.72], [-0.07, 3.86, 49.19], [1.25, 13.44, 47.98], [-2.38, 5.99, 47.38], [-0.53, 4.61, 47.13], [-4.63, 8.71, 46.39], [-2.8, 7.52, 45.72], [-1.08, 3.28, 45.32], [0.81, 13.13, 44.47], [-3.24, 6.31, 43.84], [-1.42, 4.66, 43.23], [-5.39, 8.93, 42.38], [-3.67, 7.51, 41.95], [-1.86, 3.07, 41.31], [-0.05, 7.51, 40.67], [-4.19, 6.1, 40.25], [-2.29, 4.66, 39.39], [-0.47, 6.31, 38.78], [-4.51, 7.49, 38.16], [3.25, 11.76, 37.31], [-0.9, 7.51, 36.88], [0.91, 14.39, 36.24], [-3.15, 4.68, 35.6], [-1.42, 6.1, 35.18], [0.48, 15.98, 34.33], [-3.57, 9.14, 33.71], [-1.74, 7.49, 33.09], [0.16, 14.59, 32.24], [1.88, 13.17, 31.81], [-2.18, 5.9, 31.17], [-0.37, 4.68, 30.53], [-4.47, 8.89, 30.11], [-2.63, 7.33, 29.09], [-0.84, 3.56, 28.6], [1.06, 13.0, 27.92], [-3.03, 6.07, 26.93], [-1.28, 4.61, 26.6], [-5.44, 8.88, 26.08], [-3.55, 7.78, 25.52], [-1.61, 2.86, 25.15]], "largest_force_eV_per_A": 0.018}, "run_times": ["structure search with the learned potential PET-MAD and D3 (240 atoms): 453 s on 16 vCPUs (AMD EPYC).", "r²SCAN+rVV10 potentials and edges of a bulk crystal in our DFT code, 2 runs (8 to 20 atoms): 6 to 8 s each on 16 vCPUs (AMD EPYC).", "HSE06 band edges of a bulk crystal in our DFT code (20 atoms): 29 s on 60 vCPUs (AMD EPYC).", "HSE06 band edges of a bulk crystal in our DFT code (8 atoms): 11 s on 16 vCPUs (AMD EPYC).", "r²SCAN+rVV10 relaxation of a slab in our DFT code, 5 runs (120 to 240 atoms): 95 to 1,568 s each on 16 vCPUs (Intel Xeon).", "r²SCAN+rVV10 single point of a slab in our DFT code, 5 runs (120 to 240 atoms): 49 to 630 s each on 16 vCPUs (Intel Xeon)."]}